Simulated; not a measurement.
{"film": "RhSi", "about": "The clean faces of a conductor for atomic layer deposition.", "method": "Plane-wave PAW DFT, with no Hubbard U or spin–orbit coupling. rev-vdW-DF2 made the structures, and the other functionals are single points on those. Each energy had a search for lower electronic states, and is extrapolated to no smearing. optB88-vdW is close kin to rev-vdW-DF2, so their agreement shows little, and RPBE has no dispersion, which leaves layered and molecular crystals strained or unbound. Each slab is at least 12 Å thick, with the same ending on both sides and its middle held, and was shaken and relaxed in the face's smallest cell, so no larger reconstruction was searched. optB88-vdW and RPBE have spin on a slab only where rev-vdW-DF2 found a moment. Only up to nine faces with the smallest cells were tried, and none whose two sides can't be alike. Surface energies are at the middle of the range of chemical potentials, whose limits are where the film lies beside its neighbours among the solids that were calculated, by each functional's static energies. The indices are those of a cell with sides of 5.570, 3.107 and 6.393 Å.", "lab_check": "These surface energies and work functions haven't been checked against measurements.", "crystal_in_rev-vdW-DF2": {"space_group": "Pnma (62)", "cell_of_the_indices": {"a_Å": 5.57, "b_Å": 3.107, "c_Å": 6.393, "alpha": 90.0, "beta": 90.0, "gamma": 90.0}}, "Si-poor_and_rich_neighbours": {"rev-vdW-DF2": ["Rh5Si3", "Rh3Si4"], "r²SCAN+rVV10": ["Rh5Si3", "Rh3Si4"], "optB88-vdW": ["Rh5Si3", "Si"], "RPBE": ["Rh5Si3", "Rh3Si4"]}, "faces": [{"face": "(011), ending 4", "outer_planes_as_cut_with_their_depths_in_Å": "Si2 0.0; Rh2 0.7; Rh2 1.0; Si2 1.7", "cell_in_Å²": 39.6, "surface_energy_in_J/m²": {"rev-vdW-DF2": 1.71, "r²SCAN+rVV10": 1.87, "optB88-vdW": 1.59, "RPBE": 1.29}, "work_function_in_eV": {"rev-vdW-DF2": 4.88, "r²SCAN+rVV10": 4.79, "optB88-vdW": 4.88, "RPBE": 4.54}, "largest_move_in_rev-vdW-DF2_in_Å": 0.29}, {"face": "(111), ending 4", "outer_planes_as_cut_with_their_depths_in_Å": "Si 0.0; Rh 0.2; Si2 0.3; Rh 0.4", "cell_in_Å²": 44.3, "surface_energy_in_J/m²": {"rev-vdW-DF2": 1.88, "r²SCAN+rVV10": 2.1, "optB88-vdW": 1.76, "RPBE": 1.51}, "rev-vdW-DF2_at_the_Si-poor_and_rich_limits": [2.06, 1.69], "work_function_in_eV": {"rev-vdW-DF2": 4.81, "r²SCAN+rVV10": 4.73, "optB88-vdW": 4.82, "RPBE": 4.5}, "largest_move_in_rev-vdW-DF2_in_Å": 0.35}, {"face": "(010)", "outer_planes_as_cut_with_their_depths_in_Å": "Rh2Si2 0.0; Rh2Si2 1.6; Rh2Si2 3.1; Rh2Si2 4.7", "cell_in_Å²": 35.6, "surface_energy_in_J/m²": {"rev-vdW-DF2": 1.99, "r²SCAN+rVV10": 2.19, "optB88-vdW": 1.86, "RPBE": 1.57}, "work_function_in_eV": {"rev-vdW-DF2": 4.99, "r²SCAN+rVV10": 4.9, "optB88-vdW": 5.0, "RPBE": 4.64}, "largest_move_in_rev-vdW-DF2_in_Å": 0.17}, {"face": "(110), ending 2", "outer_planes_as_cut_with_their_depths_in_Å": "Si 0.0; Si 0.4; Rh 0.8; Rh 0.9", "cell_in_Å²": 40.8, "surface_energy_in_J/m²": {"rev-vdW-DF2": 1.99, "r²SCAN+rVV10": 2.23, "optB88-vdW": 1.88, "RPBE": 1.62}, "rev-vdW-DF2_at_the_Si-poor_and_rich_limits": [2.19, 1.79], "work_function_in_eV": {"rev-vdW-DF2": 4.79, "r²SCAN+rVV10": 4.72, "optB88-vdW": 4.8, "RPBE": 4.5}, "largest_move_in_rev-vdW-DF2_in_Å": 0.43}, {"face": "(101), ending 3", "outer_planes_as_cut_with_their_depths_in_Å": "Si 0.0; Si 0.5; Rh2 0.7; Rh2 2.4", "cell_in_Å²": 26.3, "surface_energy_in_J/m²": {"rev-vdW-DF2": 2.02, "r²SCAN+rVV10": 2.29, "optB88-vdW": 1.87, "RPBE": 1.62}, "work_function_in_eV": {"rev-vdW-DF2": 5.15, "r²SCAN+rVV10": 5.1, "optB88-vdW": 5.16, "RPBE": 4.85}, "largest_move_in_rev-vdW-DF2_in_Å": 0.2}, {"face": "(011), ending 3", "outer_planes_as_cut_with_their_depths_in_Å": "Si2 0.0; Si2 1.1; Rh2 1.8; Rh2 2.1", "cell_in_Å²": 39.6, "surface_energy_in_J/m²": {"rev-vdW-DF2": 2.03, "r²SCAN+rVV10": 2.31, "optB88-vdW": 1.93, "RPBE": 1.65}, "rev-vdW-DF2_at_the_Si-poor_and_rich_limits": [2.43, 1.62], "work_function_in_eV": {"rev-vdW-DF2": 4.6, "r²SCAN+rVV10": 4.57, "optB88-vdW": 4.61, "RPBE": 4.37}, "largest_move_in_rev-vdW-DF2_in_Å": 1.17}, {"face": "(111), ending 3", "outer_planes_as_cut_with_their_depths_in_Å": "Rh 0.0; Si 0.8; Rh 1.0; Si 1.1", "cell_in_Å²": 44.3, "surface_energy_in_J/m²": {"rev-vdW-DF2": 2.03, "r²SCAN+rVV10": 2.23, "optB88-vdW": 1.89, "RPBE": 1.6}, "work_function_in_eV": {"rev-vdW-DF2": 4.78, "r²SCAN+rVV10": 4.63, "optB88-vdW": 4.79, "RPBE": 4.4}, "largest_move_in_rev-vdW-DF2_in_Å": 0.3}, {"face": "(102), ending 1", "outer_planes_as_cut_with_their_depths_in_Å": "Si 0.0; Rh 0.3; Si 0.4; RhSi 0.8", "cell_in_Å²": 39.9, "surface_energy_in_J/m²": {"rev-vdW-DF2": 2.16, "r²SCAN+rVV10": 2.43, "optB88-vdW": 2.05, "RPBE": 1.79}, "rev-vdW-DF2_at_the_Si-poor_and_rich_limits": [2.36, 1.96], "work_function_in_eV": {"rev-vdW-DF2": 4.93, "r²SCAN+rVV10": 4.83, "optB88-vdW": 4.94, "RPBE": 4.61}, "largest_move_in_rev-vdW-DF2_in_Å": 0.3}, {"face": "(110), ending 3", "outer_planes_as_cut_with_their_depths_in_Å": "Si 0.0; Rh2 0.5; Si 1.0; Si 1.4", "cell_in_Å²": 40.8, "surface_energy_in_J/m²": {"rev-vdW-DF2": 2.2, "r²SCAN+rVV10": 2.41, "optB88-vdW": 2.05, "RPBE": 1.75}, "work_function_in_eV": {"rev-vdW-DF2": 4.84, "r²SCAN+rVV10": 4.72, "optB88-vdW": 4.85, "RPBE": 4.49}, "largest_move_in_rev-vdW-DF2_in_Å": 0.37}, {"face": "(111), ending 2", "outer_planes_as_cut_with_their_depths_in_Å": "Rh 0.0; Rh 0.2; Si 1.1; Rh 1.2", "cell_in_Å²": 44.3, "surface_energy_in_J/m²": {"rev-vdW-DF2": 2.22, "r²SCAN+rVV10": 2.4, "optB88-vdW": 2.05, "RPBE": 1.71}, "rev-vdW-DF2_at_the_Si-poor_and_rich_limits": [2.03, 2.4], "work_function_in_eV": {"rev-vdW-DF2": 4.71, "r²SCAN+rVV10": 4.5, "optB88-vdW": 4.73, "RPBE": 4.28}, "largest_move_in_rev-vdW-DF2_in_Å": 0.35}, {"face": "(111), ending 1", "outer_planes_as_cut_with_their_depths_in_Å": "Si 0.0; Rh 0.8; Rh 1.1; Si 1.9", "cell_in_Å²": 44.3, "surface_energy_in_J/m²": {"rev-vdW-DF2": 2.25, "r²SCAN+rVV10": 2.45, "optB88-vdW": 2.1, "RPBE": 1.78}, "work_function_in_eV": {"rev-vdW-DF2": 4.95, "r²SCAN+rVV10": 4.87, "optB88-vdW": 4.97, "RPBE": 4.64}, "largest_move_in_rev-vdW-DF2_in_Å": 1.9, "doubt": "Its atoms moved far, so it's no longer the ending that was cut."}, {"face": "(001), ending 3", "outer_planes_as_cut_with_their_depths_in_Å": "Si 0.0; Si 0.7; Rh 1.7; Rh 2.3", "cell_in_Å²": 17.3, "surface_energy_in_J/m²": {"rev-vdW-DF2": 2.26, "r²SCAN+rVV10": 2.58, "optB88-vdW": 2.18, "RPBE": 1.96}, "rev-vdW-DF2_at_the_Si-poor_and_rich_limits": [2.73, 1.8], "work_function_in_eV": {"rev-vdW-DF2": 4.85, "r²SCAN+rVV10": 4.83, "optB88-vdW": 4.88, "RPBE": 4.63}, "largest_move_in_rev-vdW-DF2_in_Å": 0.15}, {"face": "(102), ending 6", "outer_planes_as_cut_with_their_depths_in_Å": "Rh 0.0; Si 0.6; RhSi 0.9; Si 1.3", "cell_in_Å²": 39.9, "surface_energy_in_J/m²": {"rev-vdW-DF2": 2.26, "r²SCAN+rVV10": 2.51, "optB88-vdW": 2.12, "RPBE": 1.81}, "work_function_in_eV": {"rev-vdW-DF2": 4.99, "r²SCAN+rVV10": 4.85, "optB88-vdW": 5.0, "RPBE": 4.62}, "largest_move_in_rev-vdW-DF2_in_Å": 0.22}, {"face": "(101), ending 6", "outer_planes_as_cut_with_their_depths_in_Å": "Rh2 0.0; Si 0.2; Si 0.7; Si 1.8", "cell_in_Å²": 26.3, "surface_energy_in_J/m²": {"rev-vdW-DF2": 2.27, "r²SCAN+rVV10": 2.51, "optB88-vdW": 2.12, "RPBE": 1.8}, "work_function_in_eV": {"rev-vdW-DF2": 4.78, "r²SCAN+rVV10": 4.56, "optB88-vdW": 4.78, "RPBE": 4.35}, "largest_move_in_rev-vdW-DF2_in_Å": 0.14}, {"face": "(111), ending 5", "outer_planes_as_cut_with_their_depths_in_Å": "Rh 0.0; Si2 0.1; Rh 0.3; Si 0.4", "cell_in_Å²": 44.3, "surface_energy_in_J/m²": {"rev-vdW-DF2": 2.27, "r²SCAN+rVV10": 2.51, "optB88-vdW": 2.1, "RPBE": 1.83}, "work_function_in_eV": {"rev-vdW-DF2": 4.99, "r²SCAN+rVV10": 4.91, "optB88-vdW": 5.0, "RPBE": 4.66}, "largest_move_in_rev-vdW-DF2_in_Å": 0.48}, {"face": "(001), ending 4", "outer_planes_as_cut_with_their_depths_in_Å": "Si 0.0; Rh 0.9; Rh 1.5; Si 2.5", "cell_in_Å²": 17.3, "surface_energy_in_J/m²": {"rev-vdW-DF2": 2.29, "r²SCAN+rVV10": 2.52, "optB88-vdW": 2.15, "RPBE": 1.9}, "work_function_in_eV": {"rev-vdW-DF2": 4.9, "r²SCAN+rVV10": 4.86, "optB88-vdW": 4.92, "RPBE": 4.61}, "largest_move_in_rev-vdW-DF2_in_Å": 0.26}, {"face": "(101), ending 2", "outer_planes_as_cut_with_their_depths_in_Å": "Si 0.0; Si 1.1; Si 1.6; Rh2 1.8", "cell_in_Å²": 26.3, "surface_energy_in_J/m²": {"rev-vdW-DF2": 2.32, "r²SCAN+rVV10": 2.65, "optB88-vdW": 2.2, "RPBE": 1.97}, "rev-vdW-DF2_at_the_Si-poor_and_rich_limits": [2.63, 2.02], "work_function_in_eV": {"rev-vdW-DF2": 5.13, "r²SCAN+rVV10": 5.1, "optB88-vdW": 5.15, "RPBE": 4.89}, "largest_move_in_rev-vdW-DF2_in_Å": 0.17, "magnetic_in": ["r²SCAN+rVV10"]}, {"face": "(110), ending 1", "outer_planes_as_cut_with_their_depths_in_Å": "Rh2 0.0; Si 0.5; Si 0.9; Rh2 1.4", "cell_in_Å²": 40.8, "surface_energy_in_J/m²": {"rev-vdW-DF2": 2.34, "r²SCAN+rVV10": 2.53, "optB88-vdW": 2.16, "RPBE": 1.82}, "rev-vdW-DF2_at_the_Si-poor_and_rich_limits": [2.14, 2.54], "work_function_in_eV": {"rev-vdW-DF2": 4.73, "r²SCAN+rVV10": 4.54, "optB88-vdW": 4.75, "RPBE": 4.31}, "largest_move_in_rev-vdW-DF2_in_Å": 0.35}, {"face": "(102), ending 5", "outer_planes_as_cut_with_their_depths_in_Å": "Rh 0.0; Rh 0.5; Si 1.1; Rh 1.4", "cell_in_Å²": 39.9, "surface_energy_in_J/m²": {"rev-vdW-DF2": 2.4, "r²SCAN+rVV10": 2.61, "optB88-vdW": 2.22, "RPBE": 1.88}, "rev-vdW-DF2_at_the_Si-poor_and_rich_limits": [2.19, 2.6], "work_function_in_eV": {"rev-vdW-DF2": 4.57, "r²SCAN+rVV10": 4.34, "optB88-vdW": 4.58, "RPBE": 4.12}, "largest_move_in_rev-vdW-DF2_in_Å": 0.35}, {"face": "(100), ending 1", "outer_planes_as_cut_with_their_depths_in_Å": "Si 0.0; Si 0.7; Rh 1.7; Rh 1.8", "cell_in_Å²": 19.9, "surface_energy_in_J/m²": {"rev-vdW-DF2": 2.41, "r²SCAN+rVV10": 2.78, "optB88-vdW": 2.3, "RPBE": 2.13}, "rev-vdW-DF2_at_the_Si-poor_and_rich_limits": [2.82, 2.01], "work_function_in_eV": {"rev-vdW-DF2": 5.04, "r²SCAN+rVV10": 5.04, "optB88-vdW": 5.06, "RPBE": 4.81}, "largest_move_in_rev-vdW-DF2_in_Å": 0.15}, {"face": "(201), ending 2", "outer_planes_as_cut_with_their_depths_in_Å": "RhSi 0.0; RhSi 1.0; Rh 1.3; Si 1.6", "cell_in_Å²": 43.3, "surface_energy_in_J/m²": {"rev-vdW-DF2": 2.42, "r²SCAN+rVV10": 2.7, "optB88-vdW": 2.27, "RPBE": 1.99}, "work_function_in_eV": {"rev-vdW-DF2": 4.89, "r²SCAN+rVV10": 4.77, "optB88-vdW": 4.9, "RPBE": 4.55}, "largest_move_in_rev-vdW-DF2_in_Å": 0.23}, {"face": "(201), ending 4", "outer_planes_as_cut_with_their_depths_in_Å": "Rh 0.0; Si 0.3; Si 0.7; Rh 1.1", "cell_in_Å²": 43.3, "surface_energy_in_J/m²": {"rev-vdW-DF2": 2.43, "r²SCAN+rVV10": 2.71, "optB88-vdW": 2.27, "RPBE": 1.99}, "work_function_in_eV": {"rev-vdW-DF2": 4.83, "r²SCAN+rVV10": 4.69, "optB88-vdW": 4.84, "RPBE": 4.48}, "largest_move_in_rev-vdW-DF2_in_Å": 0.21, "magnetic_in": ["r²SCAN+rVV10"]}, {"face": "(201), ending 5", "outer_planes_as_cut_with_their_depths_in_Å": "Si 0.0; Si 0.4; Rh 0.7; RhSi 1.0", "cell_in_Å²": 43.3, "surface_energy_in_J/m²": {"rev-vdW-DF2": 2.45, "r²SCAN+rVV10": 2.78, "optB88-vdW": 2.31, "RPBE": 2.08}, "rev-vdW-DF2_at_the_Si-poor_and_rich_limits": [2.64, 2.26], "work_function_in_eV": {"rev-vdW-DF2": 5.05, "r²SCAN+rVV10": 4.95, "optB88-vdW": 5.07, "RPBE": 4.76}, "largest_move_in_rev-vdW-DF2_in_Å": 0.17, "magnetic_in": ["r²SCAN+rVV10"]}, {"face": "(011), ending 2", "outer_planes_as_cut_with_their_depths_in_Å": "Rh2 0.0; Si2 0.7; Si2 1.8; Rh2 2.5", "cell_in_Å²": 39.6, "surface_energy_in_J/m²": {"rev-vdW-DF2": 2.47, "r²SCAN+rVV10": 2.72, "optB88-vdW": 2.28, "RPBE": 2.0}, "work_function_in_eV": {"rev-vdW-DF2": 4.65, "r²SCAN+rVV10": 4.47, "optB88-vdW": 4.67, "RPBE": 4.24}, "largest_move_in_rev-vdW-DF2_in_Å": 0.51}, {"face": "(201), ending 3", "outer_planes_as_cut_with_their_depths_in_Å": "RhSi 0.0; Rh 0.3; Si 0.6; Si 1.0", "cell_in_Å²": 43.3, "surface_energy_in_J/m²": {"rev-vdW-DF2": 2.47, "r²SCAN+rVV10": 2.73, "optB88-vdW": 2.31, "RPBE": 2.01}, "work_function_in_eV": {"rev-vdW-DF2": 4.79, "r²SCAN+rVV10": 4.6, "optB88-vdW": 4.8, "RPBE": 4.4}, "largest_move_in_rev-vdW-DF2_in_Å": 0.15, "magnetic_in": ["r²SCAN+rVV10"]}, {"face": "(102), ending 2", "outer_planes_as_cut_with_their_depths_in_Å": "Rh 0.0; Si 0.1; RhSi 0.5; Si 0.8", "cell_in_Å²": 39.9, "surface_energy_in_J/m²": {"rev-vdW-DF2": 2.54, "r²SCAN+rVV10": 2.82, "optB88-vdW": 2.38, "RPBE": 2.07}, "work_function_in_eV": {"rev-vdW-DF2": 5.04, "r²SCAN+rVV10": 4.9, "optB88-vdW": 5.05, "RPBE": 4.67}, "largest_move_in_rev-vdW-DF2_in_Å": 0.18}, {"face": "(201), ending 6", "outer_planes_as_cut_with_their_depths_in_Å": "Si 0.0; Rh 0.3; RhSi 0.6; RhSi 1.6", "cell_in_Å²": 43.3, "surface_energy_in_J/m²": {"rev-vdW-DF2": 2.54, "r²SCAN+rVV10": 2.83, "optB88-vdW": 2.38, "RPBE": 2.08}, "work_function_in_eV": {"rev-vdW-DF2": 4.88, "r²SCAN+rVV10": 4.75, "optB88-vdW": 4.9, "RPBE": 4.52}, "largest_move_in_rev-vdW-DF2_in_Å": 0.24}, {"face": "(102), ending 4", "outer_planes_as_cut_with_their_depths_in_Å": "Si 0.0; Rh 0.6; Rh 1.1; Si 1.7", "cell_in_Å²": 39.9, "surface_energy_in_J/m²": {"rev-vdW-DF2": 2.62, "r²SCAN+rVV10": 2.9, "optB88-vdW": 2.47, "RPBE": 2.15}, "work_function_in_eV": {"rev-vdW-DF2": 4.95, "r²SCAN+rVV10": 4.8, "optB88-vdW": 4.97, "RPBE": 4.57}, "largest_move_in_rev-vdW-DF2_in_Å": 0.2}, {"face": "(100), ending 2", "outer_planes_as_cut_with_their_depths_in_Å": "Si 0.0; Rh2 1.0; Si 2.1; Si 2.8", "cell_in_Å²": 19.9, "surface_energy_in_J/m²": {"rev-vdW-DF2": 2.65, "r²SCAN+rVV10": 2.92, "optB88-vdW": 2.5, "RPBE": 2.18}, "work_function_in_eV": {"rev-vdW-DF2": 5.01, "r²SCAN+rVV10": 4.93, "optB88-vdW": 5.02, "RPBE": 4.69}, "largest_move_in_rev-vdW-DF2_in_Å": 0.14}, {"face": "(101), ending 1", "outer_planes_as_cut_with_their_depths_in_Å": "Si 0.0; Si 0.5; Si 1.6; Si 2.0", "cell_in_Å²": 26.3, "surface_energy_in_J/m²": {"rev-vdW-DF2": 2.67, "r²SCAN+rVV10": 3.03, "optB88-vdW": 2.6, "RPBE": 2.33}, "rev-vdW-DF2_at_the_Si-poor_and_rich_limits": [3.28, 2.06], "work_function_in_eV": {"rev-vdW-DF2": 4.91, "r²SCAN+rVV10": 4.9, "optB88-vdW": 4.93, "RPBE": 4.69}, "largest_move_in_rev-vdW-DF2_in_Å": 1.91, "doubt": "Its atoms moved far, so it's no longer the ending that was cut."}, {"face": "(201), ending 1", "outer_planes_as_cut_with_their_depths_in_Å": "Rh 0.0; Rh 0.2; Si 0.3; Si 1.2", "cell_in_Å²": 43.3, "surface_energy_in_J/m²": {"rev-vdW-DF2": 2.68, "r²SCAN+rVV10": 2.96, "optB88-vdW": 2.48, "RPBE": 2.15}, "rev-vdW-DF2_at_the_Si-poor_and_rich_limits": [2.49, 2.87], "work_function_in_eV": {"rev-vdW-DF2": 4.64, "r²SCAN+rVV10": 4.4, "optB88-vdW": 4.65, "RPBE": 4.21}, "largest_move_in_rev-vdW-DF2_in_Å": 0.27}, {"face": "(102), ending 3", "outer_planes_as_cut_with_their_depths_in_Å": "Si 0.0; Rh 0.1; Si 0.4; Rh 0.9", "cell_in_Å²": 39.9, "surface_energy_in_J/m²": {"rev-vdW-DF2": 2.71, "r²SCAN+rVV10": 3.01, "optB88-vdW": 2.53, "RPBE": 2.25}, "work_function_in_eV": {"rev-vdW-DF2": 5.0, "r²SCAN+rVV10": 4.89, "optB88-vdW": 5.02, "RPBE": 4.67}, "largest_move_in_rev-vdW-DF2_in_Å": 0.25}, {"face": "(001), ending 2", "outer_planes_as_cut_with_their_depths_in_Å": "Rh 0.0; Si 0.9; Si 1.7; Rh 2.6", "cell_in_Å²": 17.3, "surface_energy_in_J/m²": {"rev-vdW-DF2": 2.72, "r²SCAN+rVV10": 2.99, "optB88-vdW": 2.56, "RPBE": 2.23}, "work_function_in_eV": {"rev-vdW-DF2": 4.82, "r²SCAN+rVV10": 4.6, "optB88-vdW": 4.84, "RPBE": 4.4}, "largest_move_in_rev-vdW-DF2_in_Å": 0.24}, {"face": "(101), ending 4", "outer_planes_as_cut_with_their_depths_in_Å": "Si 0.0; Rh2 0.2; Rh2 1.9; Si 2.2", "cell_in_Å²": 26.3, "surface_energy_in_J/m²": {"rev-vdW-DF2": 2.83, "r²SCAN+rVV10": 3.07, "optB88-vdW": 2.61, "RPBE": 2.27}, "rev-vdW-DF2_at_the_Si-poor_and_rich_limits": [2.52, 3.13], "work_function_in_eV": {"rev-vdW-DF2": 4.73, "r²SCAN+rVV10": 4.53, "optB88-vdW": 4.74, "RPBE": 4.32}, "largest_move_in_rev-vdW-DF2_in_Å": 0.27}, {"face": "(011), ending 1", "outer_planes_as_cut_with_their_depths_in_Å": "Rh2 0.0; Rh2 0.3; Si2 1.0; Si2 2.1", "cell_in_Å²": 39.6, "surface_energy_in_J/m²": {"rev-vdW-DF2": 2.89, "r²SCAN+rVV10": 3.1, "optB88-vdW": 2.65, "RPBE": 2.31}, "rev-vdW-DF2_at_the_Si-poor_and_rich_limits": [2.48, 3.29], "work_function_in_eV": {"rev-vdW-DF2": 4.94, "r²SCAN+rVV10": 4.69, "optB88-vdW": 4.96, "RPBE": 4.46}, "largest_move_in_rev-vdW-DF2_in_Å": 0.26}, {"face": "(001), ending 1", "outer_planes_as_cut_with_their_depths_in_Å": "Rh 0.0; Rh 0.6; Si 1.5; Si 2.3", "cell_in_Å²": 17.3, "surface_energy_in_J/m²": {"rev-vdW-DF2": 2.97, "r²SCAN+rVV10": 3.19, "optB88-vdW": 2.73, "RPBE": 2.38}, "rev-vdW-DF2_at_the_Si-poor_and_rich_limits": [2.5, 3.43], "work_function_in_eV": {"rev-vdW-DF2": 4.65, "r²SCAN+rVV10": 4.35, "optB88-vdW": 4.67, "RPBE": 4.15}, "largest_move_in_rev-vdW-DF2_in_Å": 0.29}, {"face": "(100), ending 3", "outer_planes_as_cut_with_their_depths_in_Å": "Rh2 0.0; Si 1.0; Si 1.8; Rh2 2.8", "cell_in_Å²": 19.9, "surface_energy_in_J/m²": {"rev-vdW-DF2": 3.02, "r²SCAN+rVV10": 3.29, "optB88-vdW": 2.77, "RPBE": 2.39}, "rev-vdW-DF2_at_the_Si-poor_and_rich_limits": [2.61, 3.42], "work_function_in_eV": {"rev-vdW-DF2": 4.78, "r²SCAN+rVV10": 4.46, "optB88-vdW": 4.79, "RPBE": 4.27}, "largest_move_in_rev-vdW-DF2_in_Å": 0.15}, {"face": "(101), ending 5", "outer_planes_as_cut_with_their_depths_in_Å": "Rh2 0.0; Rh2 1.7; Si 1.9; Si 2.4", "cell_in_Å²": 26.3, "surface_energy_in_J/m²": {"rev-vdW-DF2": 4.11, "r²SCAN+rVV10": 4.42, "optB88-vdW": 3.81, "RPBE": 3.41}, "rev-vdW-DF2_at_the_Si-poor_and_rich_limits": [3.49, 4.72], "work_function_in_eV": {"rev-vdW-DF2": 4.62, "r²SCAN+rVV10": 4.35, "optB88-vdW": 4.65, "RPBE": 4.15}, "largest_move_in_rev-vdW-DF2_in_Å": 0.36, "magnetic_in": ["r²SCAN+rVV10"]}], "lowest": {"rev-vdW-DF2": "(011), ending 4", "r²SCAN+rVV10": "(011), ending 4", "optB88-vdW": "(011), ending 4", "RPBE": "(011), ending 4"}, "lowest_slab_in_rev-vdW-DF2": {"cell": {"a_Å": 5.57, "b_Å": 7.108, "c_Å": 26.0, "alpha": 90.0, "beta": 90.0, "gamma": 90.0}, "fractional_positions": "Si 0.6845 0.1776 0.2407; Si 0.8155 0.6776 0.2407; Rh 0.4962 0.4680 0.2605; Rh 0.0038 0.9680 0.2605; Rh 0.5136 0.8902 0.2699; Rh 0.9864 0.3902 0.2699; Si 0.3044 0.1806 0.2936; Si 0.1956 0.6806 0.2936; Si 0.6859 0.3902 0.3387; Si 0.8141 0.8901 0.3387; Rh 0.4970 0.6801 0.3682; Rh 0.0030 0.1801 0.3682; Rh 0.5026 0.1049 0.3763; Rh 0.9974 0.6048 0.3763; Si 0.3132 0.3929 0.4039; Si 0.1868 0.8929 0.4039; Si 0.6854 0.5787 0.4458; Si 0.8146 0.0787 0.4458; Rh 0.4975 0.8686 0.4737; Rh 0.0025 0.3686 0.4737; Rh 0.5025 0.2917 0.4839; Rh 0.9975 0.7917 0.4839; Si 0.3146 0.5816 0.5118; Si 0.1854 0.0816 0.5118; Si 0.6868 0.7674 0.5536; Si 0.8132 0.2674 0.5536; Rh 0.4973 0.0555 0.5812; Rh 0.0026 0.5555 0.5812; Rh 0.5030 0.4802 0.5894; Rh 0.9970 0.9802 0.5894; Si 0.3141 0.7702 0.6189; Si 0.1859 0.2702 0.6188; Si 0.6956 0.9797 0.6640; Si 0.8044 0.4797 0.6640; Rh 0.4864 0.2701 0.6877; Rh 0.0136 0.7701 0.6877; Rh 0.5038 0.6923 0.6971; Rh 0.9962 0.1923 0.6971; Si 0.3155 0.9826 0.7168; Si 0.1845 0.4826 0.7169"}, "run_times": ["rev-vdW-DF2 relaxation of a slab, 38 runs (16 to 48 atoms): 19 to 127 s each on 16 vCPUs (AMD EPYC).", "rev-vdW-DF2 single point, with a search for lower electronic states, 38 runs (16 to 48 atoms): 39 to 147 s each on 16 vCPUs (AMD EPYC).", "r²SCAN+rVV10 single point, with a search for lower electronic states, 38 runs (16 to 48 atoms): 76 to 738 s each on 16 vCPUs (AMD EPYC, Intel Xeon).", "optB88-vdW single point, with a search for lower electronic states, 38 runs (16 to 48 atoms): 11 to 39 s each on 16 vCPUs (AMD EPYC).", "RPBE single point, with a search for lower electronic states, 38 runs (16 to 48 atoms): 8 to 30 s each on 16 vCPUs (AMD EPYC)."]}